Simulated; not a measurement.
{"film": "amorphous In–Ga oxide (In:Ga = 1:5)", "defect": "an oxygen vacancy", "series": "Oxygen vacancies in amorphous In–Ga oxide (In:Ga = 1:5), from site to site", "method": "Plane-wave PAW DFT in our DFT code, at the one k-point (¼, ¼, ¼) and at the film's own fixed lattice. r²SCAN found the structures, with the middle of a smooth cutoff at 330 eV in the searches and then at 540 eV. HSE06, DD-PBE0 and HISS are single points at those structures, at 510 eV. DD-PBE0 has 1/ε∞ = 0.298 of exact exchange, by the film's calculated ε∞, and HISS is a double range-separated hybrid. An even number of electrons was relaxed without spin, and then tested for a lower magnetic state in r²SCAN, but in the hybrids only at saddles with a narrow gap. \"HSE06, relaxed\" is no single point, but has each structure converged again in HSE06. At each charge DFT relaxed starting structures about the site, and for a full shell that stayed there a learned potential proposed more. The lowest form at the site was taken, which needn't be the lowest in the cell. Where hops were searched, it then settled, step by step, into any lower minimum that it reaches with its electrons kept, either over less than 0.2 eV or, if that minimum is no hop away, by a way no higher than its lowest hop. Values are for the settled form unless they say otherwise. A vacancy lies at that O site of the perfect film which is left over when all O are matched to those by the least movement, so it can move while trapped electrons stay on some of the same metals. An ionised one often settles at another site, and its main level then includes that move. Annealing, which wasn't done, would let an ionised one find lower sites and the glass close up further about it, and so raise its levels. A hop moves an O or H by over 1.5 Å to another site, or changes what an H is bonded to. It keeps any trapped electrons at every minimum and saddle on its way, and in r²SCAN has a barrier back of at least 0.15 eV. Its barrier is r²SCAN's highest saddle over the start, with no zero-point energy or correction for images. Where it has several, those within 0.1 eV of that one were tested too, and some lower ones, as where its prefactor is large. Its rate adds the waiting time over any of them that lengthens the wait by a quarter or more in some method. An untested one may still be the slowest. A rate is along that one way, and counts no time in any minimum but the start. A hop's end may fall further. A single hop may be undone, so these aren't the activation energies of diffusion. Climbing-image nudged elastic bands (NEBs) ran towards the likeliest neighbouring minima. A saddle was sought at each hump, and any that converged was relaxed down both sides, until saddles, or NEBs with no hump, joined the two ends, or a few rounds had run. The lowest hops found are given, with each sort of end in turn. Rates are from harmonic transition-state theory with quantum modes and no thermal expansion, times Skodje and Truhlar's tunnelling factor for a parabolic barrier. A prefactor is one saddle's rate divided by exp(−barrier/kT), so it includes the zero-point energy, which the barrier leaves out. Every method's rate has r²SCAN's prefactor, in which any other mode within 15 cm⁻¹ of zero counts as 15. The modes are the whole cell's, at the lower cutoff. Structures and charges are r²SCAN's. In, Ga and Zn count as bonded to O within 2.65, 2.35 and 2.5 Å, and to H within 2.45, 2.2 and 2.25. A bond to O is broken or made if it passes that by 0.15 Å on both sides. Coordinates are in Å from the O, the vacant site, the H or the middle of two H.", "film's_making": "The film is modelled by 8 cubic, periodic and stoichiometric cells of 180 atoms, with no surface and no hydrogen of their own. A learned potential cooled each from a melt, at 10 K/ps from 1,900 to 700 K, at no pressure. r²SCAN relaxed the cells to zero pressure, though a cube keeps a shear stress of about 1 GPa, and aged them: it put a vacancy (neutral, and +2) or a proton at each O, or a hydride beside each metal atom, relaxed, undid that and relaxed again, and kept any form that was over 0.04 eV lower with no O–O or metal–metal bond. A wider search can still find lower ones. A sputtered or ALD film isn't made so, and its structure may differ.", "known_errors": "At 34 sites r²SCAN's search was repeated with twice the effort and another seed. Of their 50 lowest barriers, 37 stayed within 0.05 eV. The rest moved by a median of 24%, and three several-fold, mostly as the defect began in another form. At the full cutoff and with opposite finite differences, 12 hops' r²SCAN prefactors moved by 0.08 of a decade (root mean square; 20%), but the harmonic approximation itself wasn't tested. Converged again in cells eight times as large, in r²SCAN at the lower cutoff, 61 barriers moved by 0.10 eV (root mean square; 12% of their mean), and most where the defect rearranges the film widely. Nine more had saddles whose filled level lay over r²SCAN's conduction edge or within 0.3 eV of it, and at least four of those ionised. Even with their electrons kept at the defect, the nine fell by 25% on average (17% in HSE06 at those structures), and two by over 75%. At the same structures, 31 r²SCAN barriers differed in VASP by 0.05 eV (root mean square; 6%). Against the RPA at the same structures, 36 barriers of defects with H were on average 12% lower in r²SCAN, and 7 to 8% in HSE06 and DD-PBE0, while HISS's scattered by 12%. For 24 of bare vacancies, the root mean square difference was 5% in HSE06 and DD-PBE0, 10% in r²SCAN and 14% in HISS. ", "lab_check": "We found no measured barrier or rate that is known to be this defect's, so these values are unchecked. Models of films' anneals and transistors' drift that were built on like calculations have missed their tests against measurements.", "cell": {"atoms": "In12 Ga60 O108", "side_Å": 13.06, "film's_density_g/cm³": 5.5}, "site": "cell 4, site 73 (Ga3), an O that was chosen at random, apart from its cell's others", "charges": [{"charge": "+2", "start": {"vacant_O_site_in_the_perfect_film,_which_isn't_the_chosen_one": {"its_metals_(and_how_many_O_each_has)": "Ga at 1.85 Å (4 O), Ga at 1.89 Å (4 O), Ga at 1.89 Å (4 O)", "Bader_charge_e": -1.3, "electron's_potential_energy_over_the_mean_at_O_eV": -0.3}}, "search": "27 relaxations at neighbouring places, 78 NEBs and 85 saddles", "hops": [{"hop": "the vacancy moves", "saddles_on_the_way": 2, "at_the_highest": "a rearrangement on the way", "film's_change": {"furthest_move": "O by 1.63 Å", "move_over_0.5_Å": "5 O and 3 Ga", "bonds_broken": "1 In–O and 5 Ga–O", "bonds_made": "1 In–O and 4 Ga–O"}, "saddle": {"its_unstable_mode_moves_most": "O", "moving_O's_metals": "Ga at 1.82 Å (4 O), Ga at 1.92 Å (5 O)", "atoms_within_3.5_Å_of_the_moving_O_xyz": "O 0.00 0.00 0.00; Ga -1.73 0.42 0.35; Ga 1.32 -1.30 0.48; Ga 1.55 1.40 1.32; O 1.33 -0.31 2.20; O -1.62 2.26 0.41; O 0.23 -2.81 0.28; O 1.16 2.74 0.09; O 2.65 -1.15 -0.84; O -3.10 -0.19 -0.72; O 1.95 0.34 -2.72; O 0.46 -2.12 -2.64; Ga 3.13 0.75 -1.23; O 3.27 1.02 0.64", "imaginary_wavenumber_cm⁻¹": 97}, "end": {"metals_about_the_emptied_site": "InGa2"}, "end_over_the_start_eV": {"r²SCAN": -0.07, "HSE06": 0.0, "DD-PBE0": 0.04, "HISS": 0.08}, "barrier_eV": {"r²SCAN": 0.37, "HSE06": 0.41, "DD-PBE0": 0.43, "HISS": 0.47}, "barrier's_range_across_methods": {"eV": 0.1, "percent_of_their_mean": 24}, "repeats": [{"method": "r²SCAN in VASP 6.6.1, with its usual PAW potentials (In_d, Ga_d, Zn, O and H), at 600 eV and at the same k-point and structures. Where a filled level lies within 0.5 eV of the conduction edge, the lower of a singlet and a triplet is taken. A charged cell's PBEsol start warns of BRMIX, as it begins from neutral atoms.", "barrier_eV": 0.36}], "zero-point_change_eV": -0.02, "rates": {"100 °C": {"prefactor_THz": 3.0, "log10_of_the_rate_per_second": {"r²SCAN": 7.5, "HSE06": 7.0, "DD-PBE0": 6.7, "HISS": 6.1}, "range_in_decades": 1.4}, "250 °C": {"prefactor_THz": 2.8, "log10_of_the_rate_per_second": {"r²SCAN": 8.9, "HSE06": 8.5, "DD-PBE0": 8.3, "HISS": 7.9}, "range_in_decades": 1.0}, "400 °C": {"prefactor_THz": 2.7, "log10_of_the_rate_per_second": {"r²SCAN": 9.7, "HSE06": 9.4, "DD-PBE0": 9.2, "HISS": 8.9}, "range_in_decades": 0.8}}}, {"hop": "the vacancy moves", "saddles_on_the_way": 2, "film's_change": {"furthest_move": "O by 2.21 Å", "move_over_0.5_Å": "6 O, 5 Ga and 2 In", "bonds_broken": "2 In–O and 8 Ga–O", "bonds_made": "4 In–O and 6 Ga–O"}, "saddle": {"its_unstable_mode_moves_most": "O", "moving_O's_metals": "Ga at 1.79 Å (4 O), Ga at 1.91 Å (6 O)", "atoms_within_3.5_Å_of_the_moving_O_xyz": "O 0.00 0.00 0.00; Ga 0.66 0.03 1.66; Ga 1.69 -0.31 -0.84; O 2.40 -0.08 1.03; Ga 0.43 -2.71 0.63; O -1.92 -0.56 -2.00; O 1.44 -2.30 -0.81; O 1.94 1.49 -1.45; O -2.54 1.26 0.37; O 0.29 -1.74 2.25; O 0.98 -0.60 -2.79; Ga -0.67 0.19 -3.17; Ga -3.16 0.10 -0.91; O 0.31 1.19 3.07; Ga 1.36 3.02 -0.66", "imaginary_wavenumber_cm⁻¹": 92}, "end": {"metals_about_the_emptied_site": "InGa2"}, "end_over_the_start_eV": {"r²SCAN": 0.65, "HSE06": 0.71, "DD-PBE0": 0.72, "HISS": 0.77}, "barrier_eV": {"r²SCAN": 1.02, "HSE06": 1.08, "DD-PBE0": 1.09, "HISS": 1.15}, "barrier's_range_across_methods": {"eV": 0.12, "percent_of_their_mean": 11}, "zero-point_change_eV": -0.01, "rates": {"100 °C": {"prefactor_THz": 3.3, "log10_of_the_rate_per_second": {"r²SCAN": -1.3, "HSE06": -2.0, "DD-PBE0": -2.2, "HISS": -3.0}, "range_in_decades": 1.6}, "250 °C": {"prefactor_THz": 3.3, "log10_of_the_rate_per_second": {"r²SCAN": 2.7, "HSE06": 2.1, "DD-PBE0": 2.0, "HISS": 1.5}, "range_in_decades": 1.2}, "400 °C": {"prefactor_THz": 3.3, "log10_of_the_rate_per_second": {"r²SCAN": 4.9, "HSE06": 4.4, "DD-PBE0": 4.3, "HISS": 3.9}, "range_in_decades": 0.9}}}, {"hop": "the vacancy moves", "saddles_on_the_way": 6, "at_the_highest": "a rearrangement on the way", "film's_change": {"furthest_move": "O by 2.56 Å", "move_over_0.5_Å": "12 O, 8 Ga and 2 In", "bonds_broken": "3 In–O and 15 Ga–O", "bonds_made": "3 In–O and 11 Ga–O"}, "saddle": {"its_unstable_mode_moves_most": "Ga", "moving_O's_metals": "Ga at 1.80 Å (4 O), Ga at 1.93 Å (5 O), Ga at 2.08 Å (5 O)", "atoms_within_3.5_Å_of_the_moving_O_xyz": "O 0.00 0.00 0.00; Ga -0.78 -0.80 -1.41; Ga -1.15 1.31 0.83; Ga 1.08 -0.31 1.75; O -0.26 0.73 2.43; O 2.53 0.33 0.68; O -1.97 1.75 -0.92; Ga 2.61 0.27 -1.09; O 0.98 -2.19 1.68; O -1.11 -2.67 -1.04; O 2.00 -1.05 -2.12; O -2.72 -0.67 -1.46; O -0.62 3.11 0.82; O -2.96 0.83 1.20; O -0.66 -0.59 -3.24", "imaginary_wavenumber_cm⁻¹": 97}, "end": {"metals_about_the_emptied_site": "InGa2"}, "end_over_the_start_eV": {"r²SCAN": 0.53, "HSE06": 0.58, "DD-PBE0": 0.6, "HISS": 0.61}, "barrier_eV": {"r²SCAN": 1.22, "HSE06": 1.35, "DD-PBE0": 1.43, "HISS": 1.6}, "barrier's_range_across_methods": {"eV": 0.38, "percent_of_their_mean": 27}, "zero-point_change_eV": -0.08, "other_saddles_that_slow_it": [{"over_r²SCAN's_highest_eV": {"r²SCAN": -0.02, "HSE06": 0.0, "DD-PBE0": 0.01, "HISS": 0.05}, "imaginary_wavenumber_cm⁻¹": 134, "zero-point_change_eV": -0.09, "prefactor_THz": {"100 °C": 110.0, "250 °C": 73.0, "400 °C": 62.0}}, {"over_r²SCAN's_highest_eV": {"r²SCAN": -0.15, "HSE06": -0.21, "DD-PBE0": -0.27, "HISS": -0.38}, "imaginary_wavenumber_cm⁻¹": 55, "zero-point_change_eV": -0.03, "prefactor_THz": {"100 °C": 4.4, "250 °C": 4.0, "400 °C": 3.9}}], "rates": {"100 °C": {"prefactor_THz": 46.0, "log10_of_the_rate_per_second": {"r²SCAN": -3.0, "HSE06": -4.7, "DD-PBE0": -5.8, "HISS": -8.4}, "range_in_decades": 5.4}, "250 °C": {"prefactor_THz": 33.0, "log10_of_the_rate_per_second": {"r²SCAN": 1.5, "HSE06": 0.3, "DD-PBE0": -0.4, "HISS": -2.2}, "range_in_decades": 3.8}, "400 °C": {"prefactor_THz": 29.0, "log10_of_the_rate_per_second": {"r²SCAN": 4.0, "HSE06": 3.1, "DD-PBE0": 2.6, "HISS": 1.2}, "range_in_decades": 2.8}}, "notes": ["Its rates count the other saddles given too, while the barrier and the prefactor beside them are those of r²SCAN's highest alone. A height over it is from single points at both saddles, as the search left them, with spin tested only at a narrow gap."]}], "notes": ["At the start, relaxing in HSE06 led to another structure, with a move of 0.6 Å, so that has no value."]}, {"charge": "0", "start": {"vacant_O_site_in_the_perfect_film": {"its_metals_(and_how_many_O_each_has)": "Ga at 1.85 Å (4 O), Ga at 1.85 Å (4 O), Ga at 1.89 Å (5 O)", "Bader_charge_e": -1.31, "electron's_potential_energy_over_the_mean_at_O_eV": -0.51}, "trapped_electrons": {"of_the_highest_filled_level": "Ga with 3 O has 23% (and gains 0.78 e), Ga with 4 O has 15% (and gains 0.44 e)", "closest_of_those_metals": "Ga–Ga at 2.63 Å, against 3.30 in the perfect film"}}, "search": "13 relaxations at neighbouring places, 11 NEBs and 12 saddles", "ionising": "It can give electrons to the conduction band. In r²SCAN the lowest such way found has its top 0.83 eV over the start. That is only an upper bound, and has no rate, since the band lies well over its true edge at this k-point.", "hops": "None with a converged saddle and its electrons trapped all the way was found within about 3.5 eV, which doesn't show that there is none."}], "note_on_the_runs": "A run of rough relaxations has up to four, with the time of all and the steps of the longest.", "run_times": ["rough r²SCAN relaxations of a search, in our DFT code, 13 runs (179 atoms): 94 to 867 s each on 4 vCPUs (AMD EPYC, Intel Xeon).", "rough r²SCAN bands, with their saddles and descents, in our DFT code, 43 runs (179 atoms): 203 to 9,346 s each on 4 vCPUs (AMD EPYC, Intel Xeon).", "rough r²SCAN bands, with their saddles and descents, in our DFT code, 41 runs (179 atoms): 135 to 2,234 s each on 8 vCPUs (AMD EPYC, AMD EPYC 9755, Intel Xeon).", "rough r²SCAN bands, with their saddles and descents, in our DFT code, 5 runs (179 atoms): 34 to 60 s each on one H100.", "r²SCAN saddle search and single point, in our DFT code, 4 runs (179 atoms): 14 to 26 s each on one H100.", "single points in HSE06, DD-PBE0, HISS, with the search for lower states, in our DFT code, 6 runs (179 atoms): 38 to 51 s each on one H100.", "HSE06 saddle search and single point, in our DFT code, 3 runs (179 atoms): 26 to 41 s each on one H100.", "r²SCAN relaxation and single point, in our DFT code, 3 runs (179 atoms): 13 to 15 s each on one H100.", "HSE06 relaxation and single point, in our DFT code, 3 runs (179 atoms): 23 to 28 s each on one H100.", "the whole cell's rough r²SCAN force constants, by finite differences, in our DFT code, 5 runs (179 atoms): 187 to 256 s each on one H100.", "single points in r²SCAN, HSE06, DD-PBE0, HISS, with the search for lower states, in our DFT code, 5 runs (179 atoms): 41 to 68 s each on one H100.", "the whole cell's rough r²SCAN force constants, by finite differences, in our DFT code, 2 runs (179 atoms): 3,684 to 7,373 s each on 16 vCPUs (AMD EPYC, Intel Xeon)."]}